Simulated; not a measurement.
{"material": "R-3c GaBO₃(10-11) on Ibam Ba₂ZnAs₂(010)", "family": "junctions of semiconductors and insulators", "design": {"substrate": "Ba2ZnAs2", "film": "GaBO3", "fit": 1}, "method": "One abrupt interface between two stoichiometric slabs in vacuum, at 0 K, with the film strained to the substrate. Indices are on the axes of each space group's standard setting. Each crystal was relaxed beforehand in r²SCAN+rVV10 in VASP. The learned potential PET-MAD ranked its faces and endings, and with D3 chose the arrangement, and but for magnetic metals and some other magnets set the film's thinning and inner displacements and each slab's far face, which DFT holds as they are. r²SCAN+rVV10 in our DFT code (PAW, 480 eV, dipole correction) relaxed up to 6 Å on each side of the interface, and the same atoms of each slab alone, for up to three pairs of endings. The values are those of the pair with the highest work of separation less the cost of its two cuts, which is the potential's less what the bare slabs gain in DFT. Band edges are those of the unstrained bulk crystals in HSE06, plus any spin–orbit shift from r²SCAN in VASP, lined up by the atoms' potentials in each slab's middle, and followed to the interface along any field there.", "check_against_measurements": {"summary": "The valence offsets were compared with published measurements on 103 pairs, whatever face was measured, and the conduction offsets on 40, many of them derived from measured gaps. They were 0.91 and 0.93 eV off (root mean square). Half of the valence offsets were within 0.38 eV, but 19 missed by over 1 eV, and the worst by 3.9 eV. Sorted afterwards, those with a face that is said to be made neutral by a partly filled plane, or with a warning of a field, did no better than predicting no change, and those with a gap of over 6 eV were about 1.2 eV off. The work and the dipole are unchecked. About a fifth of the library was added after this comparison: most of its magnets, ordered alloys and semimetals, every crystal of over 24 atoms, and those with Pr, Nd or a noble gas.", "properties": {"valence offset": {"bar": "missed, with a mean error in a change of 0.92 eV, against a bar of 0.35 and 1.76 for predicting no change", "least_change_taken_as_resolved": "0.95 eV"}, "conduction offset": {"bar": "missed, with a mean error in a change of 0.70 eV, against a bar of 0.35 and 1.42 for predicting no change", "least_change_taken_as_resolved": "0.95 eV"}}}, "known_limit": "Our DFT code often warns that a k-mesh, which is shifted off Γ, lacks the crystal's symmetry. For 107 bulk crystals with that warning, the HSE06 gaps were within 0.1 eV of VASP's. Its effect on the slabs is untested.", "warnings": ["Nothing tests how far the two crystals would react in time, or whether this interface could be grown. Other faces, endings or oxygen contents can give very different values."], "caution": "Some of these results are doubtful; see the notes after them.", "substrate": {"formula": "Ba2ZnAs2", "space_group": "Ibam", "lattice_lengths_A": [6.881, 13.437, 6.543], "face": "(010)", "cells_in_the_ending": 1, "outer_planes_before_relaxing": "Ba₂, As₂ at 0.4 Å, Zn₂ at 1.9 Å", "on_the_relaxed_bare_face": "each element's outermost atom lies at a depth of 0.0 Å for Ba, 0.4 Å for As and 1.9 Å for Zn", "hse06_gap_eV": 1.12, "r2scan_rvv10_gap_without_spin_orbit_coupling_eV": 0.87, "spin_orbit_coupling_included": true, "bare_ionisation_energy_eV": 2.93, "bare_electron_affinity_eV": 1.81}, "film": {"formula": "GaBO3", "space_group": "R-3c", "lattice_lengths_A": [4.572, 4.572, 14.143], "face": "(10-11)", "cells_in_the_ending": 2, "outer_planes_before_relaxing": "GaO₂, B₂O₂ at 1.1 Å, Ga₂O₂ at 2.0 Å, O₂ at 2.3 Å", "on_the_relaxed_bare_face": "each element's outermost atom lies at a depth of 0.0 Å for O, 0.5 Å for Ga and 1.1 Å for B", "note": "The lattice lengths are the unstrained crystal's, and the bare levels the strained film's.", "hse06_gap_eV": 6.31, "r2scan_rvv10_gap_without_spin_orbit_coupling_eV": 5.06, "spin_orbit_coupling_included": true, "bare_ionisation_energy_eV": 8.91, "bare_electron_affinity_eV": 2.6}, "fit": "4 cells of GaBO₃(10-11) on 2 of Ba₂ZnAs₂(010), with [10-1-2] along [101], in 90.0 Å² and 260 atoms; the film is strained by +4.6% and −3.9% in the plane and −0.2% along its normal", "values": {"valence_offset_eV": -4.11, "conduction_offset_eV": 1.08, "work_of_separation_J_per_m2": 1.4, "shortest_distance_across_A": 2.36, "interface_dipole_eV": 1.87, "alignment": "straddling (type I), with the lower conduction edge in Ba₂ZnAs₂ and the higher valence edge in Ba₂ZnAs₂"}, "standard_errors": {}, "definitions": {"valence_offset_eV": "The film's valence edge less the substrate's.", "conduction_offset_eV": "The film's conduction edge less the substrate's.", "work_of_separation_J_per_m2": "The energy to part the interface into two relaxed slabs, with the film still strained.", "shortest_distance_across_A": "The shortest distance between an atom of the substrate and one of the film.", "interface_dipole_eV": "How far joining raises the film's levels against the substrate's, from where a common vacuum level puts them."}, "search": ["the learned potential PET-MAD, with D3's dispersion, relaxed 32 placings, and has a work of separation of 1.50 J/m² for this one", "Ba₂ZnAs₂ ends, before relaxing and in one cell of its face, in Ba₂, As₂ at 0.4 Å, Zn₂ at 1.9 Å", "GaBO₃(10-11) is made neutral by a partly filled outer plane, and ends, before relaxing and in 2 cells of its face, in GaO₂, B₂O₂ at 1.1 Å, Ga₂O₂ at 2.0 Å, O₂ at 2.3 Å"], "other_endings": [], "bonding": "shortest distance across 2.36 Å (Ga–As, the film's atom first); contacts within 1.17 times their covalent radii and 0.7 Å of both atoms' shortest: Ga–As 2.2 per nm² at 2.36–2.45 Å, O–Ba 6.7 per nm² at 2.59–2.74 Å, B–Ba 1.1 per nm² at 3.24 Å", "structure": {"cell_A": [[6.543, 6.881, 0.0], [-6.543, 6.881, 0.0], [0.0, 0.0, 57.6]], "symbols": "Ba Ba As As Zn Zn As As Ba Ba Ba Ba As As Zn Zn As As Ba Ba Ba Ba As As Zn Zn As As Ba Ba Ba Ba As As Zn Zn As As Ba Ba Ba Ba As As Zn Zn As As Ba Ba Ba Ba As As Zn Zn As As Ba Ba Ba Ba As As Zn Zn As As Ba Ba Ba Ba As As Zn Zn As As Ba Ba O O Ga B O B O O O Ga Ga O O B O B O O O Ga Ga O O B O B O O O Ga Ga O O B O B O O O Ga Ga O O B O B O O O Ga Ga O O B O B O O O Ga Ga O O B O B O O O Ga Ga O O B O B O O O Ga Ga O O B O B O Ga O O O O Ga B O B O O O Ga Ga O O B O B O O O Ga Ga O O B O B O O O Ga Ga O O B O B O O O Ga Ga O O B O B O O O Ga Ga O O B O B O O O Ga Ga O O B O B O O O Ga Ga O O B O B O O O Ga Ga O O B O B O Ga O O", "substrate_atoms": 80, "positions_from_the_learned_potential_A": [[-0.0, 5.43, 7.16], [-3.27, 8.34, 7.16], [3.27, 4.83, 7.61], [-0.0, 8.94, 7.61], [1.64, 3.45, 9.06], [-1.64, 10.33, 9.06], [-3.27, 8.93, 10.44], [-0.0, 4.84, 10.44], [-0.0, 8.22, 10.9], [3.27, 5.55, 10.9], [-3.27, 8.98, 13.85], [0.0, 4.78, 13.85], [-0.0, 8.27, 14.27], [3.27, 5.5, 14.27], [4.91, 6.88, 15.71], [1.64, 6.88, 15.71], [0.0, 5.5, 17.16], [-3.27, 8.27, 17.16], [3.27, 4.78, 17.58], [-0.0, 8.98, 17.58], [0.0, 5.54, 20.56], [-3.27, 8.22, 20.56], [3.27, 4.83, 20.99], [-0.0, 8.94, 20.99], [1.64, 3.44, 22.43], [-1.64, 10.32, 22.43], [-3.27, 8.94, 23.88], [0.0, 4.83, 23.88], [-0.0, 8.22, 24.3], [3.27, 5.54, 24.3], [-3.39, 9.02, 27.25], [-0.13, 4.7, 27.27], [-0.13, 8.29, 27.63], [3.17, 5.55, 27.7], [-1.8, 6.85, 29.03], [-4.96, 6.88, 29.15], [-0.13, 5.54, 30.43], [-3.38, 8.31, 30.41], [2.99, 4.87, 31.09], [-0.29, 8.83, 31.15], [-0.0, 12.31, 7.16], [3.27, 8.34, 7.16], [-3.28, 4.83, 7.61], [-0.0, 2.06, 7.61], [1.64, 10.33, 9.06], [-1.64, 3.45, 9.06], [3.27, 8.93, 10.44], [-0.0, 11.72, 10.44], [-0.0, 1.34, 10.9], [-3.27, 5.55, 10.9], [3.27, 8.98, 13.85], [0.0, 11.66, 13.85], [-0.0, 1.39, 14.27], [-3.27, 5.5, 14.27], [-1.64, 6.88, 15.71], [-4.91, 6.88, 15.71], [0.0, 12.38, 17.16], [3.27, 8.27, 17.16], [-3.27, 4.78, 17.58], [-0.0, 2.1, 17.58], [0.0, 12.42, 20.56], [3.27, 8.22, 20.56], [-3.27, 4.83, 20.99], [-0.0, 2.06, 20.99], [1.64, 10.32, 22.43], [-1.64, 3.44, 22.43], [3.27, 8.94, 23.88], [0.0, 11.71, 23.88], [-0.0, 1.34, 24.3], [-3.27, 5.54, 24.3], [3.17, 9.0, 27.26], [-0.1, 11.65, 27.28], [-0.13, 1.31, 27.69], [-3.42, 5.51, 27.61], [4.85, 6.86, 29.2], [1.42, 6.88, 29.05], [-0.08, 12.27, 30.51], [3.14, 8.3, 30.38], [-3.26, 5.03, 31.42], [-0.03, 2.08, 31.28], [-0.46, 10.96, 50.44], [2.8, 4.06, 50.1], [0.05, 9.26, 49.95], [-0.52, 11.85, 49.41], [5.12, 6.05, 49.46], [-1.63, 7.38, 49.3], [-2.74, 8.11, 49.49], [-0.87, 9.34, 48.29], [-5.9, 7.43, 48.52], [2.13, 11.18, 48.18], [-2.9, 9.47, 48.26], [0.24, 11.66, 48.25], [1.82, 3.08, 48.2], [-0.16, 8.88, 47.23], [4.07, 4.43, 47.37], [-5.15, 7.14, 47.44], [-4.15, 6.14, 47.47], [5.32, 6.69, 46.58], [-2.85, 8.46, 46.59], [-0.82, 11.57, 46.4], [-2.49, 6.4, 46.48], [-0.43, 9.56, 46.08], [-5.38, 7.82, 46.24], [1.78, 10.88, 45.45], [0.85, 11.91, 45.49], [-3.13, 9.17, 45.45], [2.46, 3.3, 45.48], [-1.81, 11.54, 44.68], [-3.44, 6.38, 44.68], [-5.39, 6.76, 44.5], [-0.48, 8.48, 44.5], [5.75, 7.15, 44.31], [-2.43, 8.87, 44.31], [-1.11, 11.25, 43.53], [-0.16, 10.24, 43.54], [-2.75, 6.09, 43.53], [1.48, 1.64, 43.54], [-5.41, 5.74, 42.8], [2.77, 4.02, 42.8], [1.51, 10.58, 42.6], [-3.4, 8.86, 42.6], [-1.39, 11.97, 42.39], [-3.03, 6.81, 42.39], [-5.67, 6.47, 41.66], [-0.1, 0.6, 41.66], [-0.76, 8.19, 41.66], [-1.73, 9.2, 41.66], [0.54, 10.57, 40.88], [-4.37, 8.85, 40.88], [-3.04, 5.79, 40.69], [-1.41, 10.95, 40.69], [-4.99, 6.18, 40.5], [3.19, 4.46, 40.5], [1.23, 10.28, 39.72], [5.46, 5.83, 39.74], [-3.67, 8.56, 39.72], [-2.71, 7.55, 39.74], [0.21, 1.33, 38.99], [-1.42, 9.93, 38.99], [0.59, 13.05, 38.79], [-1.05, 7.89, 38.79], [0.96, 11.0, 38.58], [-3.95, 9.28, 38.58], [-3.32, 5.52, 37.88], [-4.29, 6.5, 37.81], [-1.69, 10.66, 37.89], [3.87, 4.76, 37.82], [-0.39, 13.0, 37.1], [-2.04, 7.9, 36.99], [-3.94, 8.3, 36.86], [0.96, 9.96, 36.93], [0.66, 1.74, 36.71], [-0.95, 10.4, 36.74], [0.25, 12.7, 35.93], [1.24, 11.72, 35.85], [-1.37, 7.69, 35.78], [2.81, 3.14, 35.73], [-4.04, 7.24, 35.13], [4.12, 5.45, 35.22], [-3.61, 5.36, 35.1], [-1.92, 10.31, 35.14], [-0.14, 13.4, 34.82], [-1.6, 8.5, 34.72], [-4.84, 7.35, 34.0], [0.97, 1.61, 33.71], [0.75, 9.75, 34.05], [-0.35, 10.65, 33.87], [-0.12, 12.43, 33.02], [-4.82, 6.22, 33.19], [4.54, 5.94, 32.94], [2.82, 7.52, 50.44], [-0.47, 7.5, 50.1], [3.32, 5.82, 49.95], [2.75, 8.41, 49.41], [1.85, 9.49, 49.46], [1.64, 3.94, 49.3], [0.53, 4.67, 49.49], [2.4, 5.9, 48.29], [-2.63, 3.99, 48.52], [5.4, 7.74, 48.18], [0.37, 6.03, 48.26], [3.51, 8.22, 48.25], [-1.45, 6.52, 48.2], [3.11, 5.44, 47.23], [0.8, 7.87, 47.37], [-1.88, 3.7, 47.44], [-0.88, 2.7, 47.47], [2.05, 10.13, 46.58], [0.43, 5.02, 46.59], [2.45, 8.13, 46.4], [0.78, 2.96, 46.48], [2.84, 6.12, 46.08], [-2.11, 4.38, 46.24], [5.05, 7.43, 45.45], [4.12, 8.47, 45.49], [0.14, 5.73, 45.45], [-0.81, 6.74, 45.48], [1.46, 8.1, 44.68], [-0.17, 2.94, 44.68], [-2.12, 3.32, 44.5], [2.79, 5.04, 44.5], [2.48, 10.59, 44.31], [0.84, 5.43, 44.31], [2.16, 7.81, 43.53], [3.12, 6.8, 43.54], [0.52, 2.65, 43.53], [-1.79, 5.08, 43.54], [-2.14, 2.3, 42.8], [-0.5, 7.46, 42.8], [4.78, 7.14, 42.6], [-0.13, 5.42, 42.6], [1.88, 8.53, 42.39], [0.24, 3.37, 42.39], [-2.4, 3.03, 41.66], [-3.37, 4.04, 41.66], [2.51, 4.75, 41.66], [1.54, 5.76, 41.66], [3.81, 7.13, 40.88], [-1.1, 5.41, 40.88], [0.23, 2.35, 40.69], [1.87, 7.51, 40.69], [-1.71, 2.74, 40.5], [-0.08, 7.9, 40.5], [4.51, 6.84, 39.72], [2.19, 9.27, 39.74], [-0.4, 5.12, 39.72], [0.56, 4.11, 39.74], [-3.06, 4.77, 38.99], [1.85, 6.49, 38.99], [3.86, 9.61, 38.79], [2.22, 4.45, 38.79], [4.23, 7.56, 38.58], [-0.68, 5.84, 38.58], [-0.05, 2.05, 37.87], [-1.03, 3.04, 37.8], [1.56, 7.22, 37.88], [0.59, 8.2, 37.81], [2.86, 9.5, 37.14], [1.21, 4.43, 36.99], [-0.69, 4.79, 36.82], [4.22, 6.51, 36.94], [-2.6, 5.23, 36.72], [2.29, 6.92, 36.74], [3.58, 9.24, 36.01], [4.5, 8.2, 35.89], [1.88, 4.2, 35.78], [-0.47, 6.6, 35.71], [-0.79, 3.63, 35.08], [0.95, 8.99, 35.17], [-0.32, 1.79, 35.09], [1.3, 6.82, 35.15], [3.38, 10.1, 34.98], [1.62, 4.99, 34.72], [-1.95, 3.68, 34.19], [-2.36, 5.0, 33.79], [3.84, 6.15, 34.08], [2.82, 7.14, 33.97], [3.13, 8.59, 32.74], [-1.83, 2.66, 33.11], [1.55, 9.63, 32.94]], "relaxed_positions_A": [[-0.0, 5.43, 7.16], [-3.27, 8.34, 7.16], [3.27, 4.83, 7.61], [-0.0, 8.94, 7.61], [1.64, 3.45, 9.06], [-1.64, 10.33, 9.06], [-3.27, 8.93, 10.44], [-0.0, 4.84, 10.44], [-0.0, 8.22, 10.9], [3.27, 5.55, 10.9], [-3.27, 8.98, 13.85], [0.0, 4.78, 13.85], [0.0, 8.27, 14.27], [3.27, 5.5, 14.27], [4.91, 6.88, 15.71], [1.64, 6.88, 15.71], [0.0, 5.5, 17.16], [-3.27, 8.27, 17.16], [3.27, 4.78, 17.58], [0.0, 8.98, 17.58], [0.0, 5.54, 20.56], [-3.27, 8.22, 20.56], [3.27, 4.83, 20.99], [0.0, 8.94, 20.99], [1.64, 3.44, 22.43], [-1.64, 10.32, 22.43], [-3.27, 8.94, 23.88], [0.0, 4.83, 23.88], [0.0, 8.22, 24.3], [3.27, 5.54, 24.3], [-3.29, 9.05, 27.25], [-0.06, 4.76, 27.3], [-0.03, 8.37, 27.67], [3.27, 5.58, 27.71], [-1.69, 6.91, 29.07], [-4.86, 6.98, 29.16], [-0.02, 5.6, 30.51], [-3.28, 8.38, 30.5], [3.1, 4.85, 30.96], [-0.15, 8.93, 31.05], [-0.0, 12.31, 7.16], [3.27, 8.34, 7.16], [-3.28, 4.83, 7.61], [-0.0, 2.06, 7.61], [1.64, 10.33, 9.06], [-1.64, 3.45, 9.06], [3.27, 8.93, 10.44], [-0.0, 11.72, 10.44], [-0.0, 1.34, 10.9], [-3.27, 5.55, 10.9], [3.27, 8.98, 13.85], [0.0, 11.66, 13.85], [0.0, 1.39, 14.27], [-3.27, 5.5, 14.27], [-1.64, 6.88, 15.71], [-4.91, 6.88, 15.71], [0.0, 12.38, 17.16], [3.27, 8.27, 17.16], [-3.27, 4.78, 17.58], [0.0, 2.1, 17.58], [0.0, 12.42, 20.56], [3.27, 8.22, 20.56], [-3.27, 4.83, 20.99], [0.0, 2.06, 20.99], [1.64, 10.32, 22.43], [-1.64, 3.44, 22.43], [3.27, 8.94, 23.88], [0.0, 11.71, 23.88], [0.0, 1.34, 24.3], [-3.27, 5.54, 24.3], [3.25, 9.03, 27.23], [0.01, 11.73, 27.27], [-0.02, 1.41, 27.75], [-3.32, 5.53, 27.68], [4.93, 6.95, 29.18], [1.52, 6.92, 29.05], [0.0, 12.37, 30.56], [3.26, 8.41, 30.4], [-3.2, 5.1, 31.35], [0.06, 2.18, 31.25], [-0.49, 10.93, 50.44], [2.77, 4.03, 50.1], [0.01, 9.24, 49.96], [-0.55, 11.82, 49.42], [5.09, 6.02, 49.46], [-1.66, 7.35, 49.31], [-2.77, 8.08, 49.49], [-0.9, 9.31, 48.3], [-5.93, 7.4, 48.53], [2.1, 11.15, 48.18], [-2.93, 9.44, 48.27], [0.21, 11.63, 48.25], [1.79, 3.05, 48.2], [-0.19, 8.85, 47.24], [4.04, 4.4, 47.37], [-5.18, 7.11, 47.44], [-4.18, 6.11, 47.47], [5.29, 6.67, 46.58], [-2.88, 8.43, 46.59], [-0.86, 11.54, 46.4], [-2.52, 6.37, 46.48], [-0.46, 9.53, 46.08], [-5.41, 7.79, 46.24], [1.75, 10.85, 45.45], [0.82, 11.88, 45.49], [-3.17, 9.14, 45.45], [2.43, 3.27, 45.49], [-1.84, 11.52, 44.69], [-3.48, 6.36, 44.69], [-5.42, 6.73, 44.5], [-0.51, 8.45, 44.5], [5.72, 7.12, 44.31], [-2.46, 8.85, 44.31], [-1.15, 11.22, 43.53], [-0.19, 10.21, 43.55], [-2.78, 6.06, 43.53], [1.45, 1.61, 43.55], [-5.44, 5.71, 42.8], [2.74, 3.99, 42.8], [1.48, 10.55, 42.6], [-3.43, 8.83, 42.6], [-1.42, 11.95, 42.39], [-3.06, 6.79, 42.39], [-5.7, 6.45, 41.67], [-0.13, 0.57, 41.66], [-0.8, 8.17, 41.67], [-1.76, 9.17, 41.66], [0.51, 10.55, 40.88], [-4.4, 8.83, 40.88], [-3.07, 5.76, 40.7], [-1.44, 10.92, 40.7], [-5.02, 6.15, 40.51], [3.16, 4.43, 40.51], [1.2, 10.25, 39.73], [5.43, 5.8, 39.74], [-3.7, 8.53, 39.73], [-2.75, 7.52, 39.74], [0.18, 1.3, 39.0], [-1.45, 9.9, 39.0], [0.55, 13.02, 38.79], [-1.08, 7.86, 38.79], [0.93, 10.98, 38.59], [-3.98, 9.26, 38.59], [-3.35, 5.48, 37.86], [-4.32, 6.47, 37.84], [-1.72, 10.64, 37.89], [3.84, 4.74, 37.85], [-0.43, 12.96, 37.12], [-2.06, 7.88, 37.04], [-3.99, 8.27, 36.85], [0.93, 9.94, 36.91], [0.61, 1.7, 36.7], [-0.99, 10.38, 36.75], [0.21, 12.66, 35.93], [1.2, 11.68, 35.88], [-1.4, 7.65, 35.82], [2.8, 3.11, 35.76], [-4.03, 7.2, 35.21], [4.1, 5.4, 35.26], [-3.64, 5.3, 35.02], [-1.93, 10.27, 35.12], [-0.18, 13.36, 34.82], [-1.62, 8.45, 34.76], [-4.79, 7.31, 34.05], [1.0, 1.53, 33.72], [0.76, 9.7, 34.06], [-0.34, 10.59, 33.9], [-0.12, 12.39, 33.01], [-4.74, 6.1, 33.34], [4.49, 5.77, 32.97], [2.78, 7.49, 50.44], [-0.5, 7.47, 50.1], [3.29, 5.8, 49.96], [2.72, 8.38, 49.42], [1.82, 9.46, 49.46], [1.61, 3.91, 49.31], [0.5, 4.64, 49.49], [2.37, 5.87, 48.3], [-2.66, 3.96, 48.53], [5.37, 7.71, 48.18], [0.34, 6.0, 48.27], [3.48, 8.19, 48.25], [-1.48, 6.49, 48.2], [3.08, 5.41, 47.24], [0.76, 7.84, 47.37], [-1.91, 3.67, 47.44], [-0.91, 2.67, 47.47], [2.01, 10.11, 46.58], [0.39, 4.99, 46.59], [2.42, 8.1, 46.4], [0.75, 2.93, 46.48], [2.81, 6.09, 46.08], [-2.14, 4.35, 46.24], [5.02, 7.41, 45.45], [4.09, 8.44, 45.49], [0.11, 5.7, 45.45], [-0.84, 6.71, 45.49], [1.43, 8.08, 44.69], [-0.2, 2.92, 44.69], [-2.15, 3.29, 44.5], [2.76, 5.01, 44.5], [2.45, 10.57, 44.31], [0.81, 5.4, 44.31], [2.13, 7.78, 43.53], [3.08, 6.77, 43.55], [0.49, 2.62, 43.53], [-1.82, 5.05, 43.55], [-2.17, 2.27, 42.8], [-0.53, 7.43, 42.8], [4.75, 7.11, 42.6], [-0.16, 5.39, 42.6], [1.85, 8.51, 42.39], [0.21, 3.34, 42.39], [-2.43, 3.01, 41.67], [-3.4, 4.01, 41.66], [2.48, 4.73, 41.67], [1.51, 5.73, 41.66], [3.78, 7.11, 40.88], [-1.13, 5.39, 40.88], [0.2, 2.32, 40.7], [1.83, 7.48, 40.7], [-1.75, 2.71, 40.51], [-0.11, 7.87, 40.51], [4.47, 6.81, 39.73], [2.16, 9.24, 39.74], [-0.43, 5.09, 39.73], [0.53, 4.08, 39.74], [-3.09, 4.74, 39.0], [1.82, 6.46, 39.0], [3.83, 9.58, 38.79], [2.19, 4.42, 38.79], [4.2, 7.54, 38.59], [-0.71, 5.82, 38.59], [-0.1, 2.02, 37.85], [-1.06, 3.01, 37.83], [1.53, 7.19, 37.88], [0.56, 8.18, 37.83], [2.81, 9.47, 37.17], [1.2, 4.39, 37.03], [-0.72, 4.76, 36.79], [4.19, 6.48, 36.92], [-2.65, 5.2, 36.71], [2.25, 6.89, 36.74], [3.55, 9.21, 36.04], [4.46, 8.18, 35.93], [1.86, 4.16, 35.81], [-0.49, 6.57, 35.75], [-0.79, 3.6, 35.18], [0.95, 8.93, 35.2], [-0.37, 1.73, 35.01], [1.28, 6.78, 35.13], [3.37, 10.09, 35.03], [1.59, 4.95, 34.75], [-1.92, 3.62, 34.25], [-2.31, 4.9, 33.78], [3.79, 6.06, 34.09], [2.82, 7.09, 33.99], [3.2, 8.54, 32.76], [-1.7, 2.47, 33.32], [1.6, 9.6, 32.99]], "largest_force_eV_per_A": 0.209}, "notes_on_the_results": {"warnings": ["GaBO₃'s bare levels, and so the dipole, are those of its partly filled plane, and may be far from a real surface's. So may the line-up, where the crystals hardly bond.", "The joined cell has rearranged, moving an atom of O in GaBO₃ by 2.3 Å, and another search could end elsewhere.", "Alone, the slab of GaBO₃ has rearranged, moving an atom of O by 2.1 Å, much as in the joined cell. Its bare levels are that slab's, and the work is measured against it."]}, "run_times": ["structure search with the learned potential PET-MAD and D3 (260 atoms): 1,036 s on 16 vCPUs (AMD EPYC).", "r²SCAN+rVV10 potentials and edges of a bulk crystal in our DFT code, 2 runs (10 atoms): 4 to 11 s each on 16 vCPUs (AMD EPYC).", "HSE06 band edges of a bulk crystal in our DFT code, 2 runs (10 atoms): 13 to 15 s each on 16 vCPUs (AMD EPYC, Intel Xeon).", "r²SCAN+rVV10 relaxation of a slab in our DFT code, 3 runs (80 to 260 atoms): 83 to 1,936 s each on 16 vCPUs (AMD EPYC).", "r²SCAN+rVV10 single point of a slab in our DFT code, 3 runs (80 to 260 atoms): 43 to 228 s each on 16 vCPUs (AMD EPYC, Intel Xeon)."]}